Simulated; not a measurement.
{"title": "Ordered monolayers of R–SO₃H (R = 1H,1H,2H,2H-perfluorodecyl) on bare Co(0001)", "method": "Plane-wave PAW DFT in VASP 6.6.1, at 0 K with no vibrations. rev-vdW-DF2 relaxed the structures, and r²SCAN+rVV10, optB88-vdW and BEEF-vdW are single points on those. The three vdW-DFs use VASP's recommended PAW datasets at 500 eV, and r²SCAN+rVV10 harder ones at 600 eV. The single points have real-space projectors, a dipole correction and on a metal a finer mesh of k-points than the relaxations. Smearing is Gaussian, of 0.15 eV on a metal and otherwise 0.03, and energies are extrapolated to none. At each density, rigid molecules with extended chains were packed from random starts, the learned potential PET-MAD-S with D3 relaxed and varied the best of those, and DFT relaxed the lowest few. The free molecule is the lowest of up to four conformers, with its chain extended. The face is a ferromagnet, with collinear spins.", "known_errors": "This kind of calculation missed our marks against measured monolayers, each of which was compared at its measured density, or else at the one with the lowest energy per molecule. For 33 layers the change of work function was off by 0.5 to 0.6 eV (69 to 87%, by the functional), mostly too negative, which is about as poor as guessing one value. Only 8 of those were measured from a clean face, and there rev-vdW-DF2 was off by 0.4 eV (56%). The tilts of 22 were off by 23° (109%), mostly too large. The thicknesses of 13 were off by 18%, and the densities of 18 by 19%, both mostly too small. The energies are unchecked. A second, harder search of 55 random layers found a packing over 0.1 eV lower for 3 of them, by up to 0.3 eV (16%). It moved their changes of work function, which depend strongly on the packing, by about 0.14 eV (12%) on average, and by up to 1.6 eV. Finer k-points moved 16 layers' energies by at most 0.02 eV (0.3% on average). The layer is a perfect crystal with at most three molecules in its cell, on a flat face. So small a cell can space the heads unevenly, which overstates a layer's crowding. A real layer has disordered chains, domains and pinholes, and may rebuild the face, as thiolates do on Cu, Ag and Au by binding adatoms. The search started from the stated form of the head, with acidic protons free to move, so another form may be lower. No barrier to forming the layer, or to its falling apart, was calculated. The energies leave out the entropy that a gas loses on binding, and any solvent, so they don't by themselves say which density forms. ", "face": {"name": "bare Co(0001)", "made": "The slab was cut from the bulk crystal, with 4 atomic layers. The lowest 2 are held at the bulk's places. It keeps the lattice constants of r²SCAN+rVV10, and was relaxed again in each layer's own cell."}, "molecule": {"formula": "C₁₀H₅F₁₇O₃S", "smiles": "OS(=O)(=O)CCC(F)(F)C(F)(F)C(F)(F)C(F)(F)C(F)(F)C(F)(F)C(F)(F)C(F)(F)F", "R": "1H,1H,2H,2H-perfluorodecyl"}, "equation": "R–SO₃H → RSO₃* + ½ H₂", "notation": "* marks what is on the face, and a negative energy is downhill from the clean face and the gas. A tilt is from the face's normal, and the thickness runs from the clean face's highest atom to each molecule's highest, both other than H, and is averaged over the cell's molecules. The change of work function is that of the vacuum level over the face, against that under the slab. The change of moment is the whole cell's spin less the clean slab's, and is uncertain by about 0.2 μB, a third of a thiolate's.", "layers": [{"molecules_per_nm²": 3.81, "area_per_molecule_Å²": 26.3, "molecules_in_the_cell": 2, "k_points": "4×8, and 3×6 in r²SCAN+rVV10", "energy_of_the_equation_per_molecule_eV": {"rev-vdW-DF2": -2.0, "r²SCAN+rVV10": -2.46, "optB88-vdW": -2.65, "BEEF-vdW": -1.77}, "energy_per_area_in_rev-vdW-DF2_eV_per_nm²": -7.6, "change_of_work_function_eV": {"rev-vdW-DF2": -0.52, "r²SCAN+rVV10": -0.57, "optB88-vdW": -0.47, "BEEF-vdW": -0.29}, "change_of_moment_per_molecule_μB": {"rev-vdW-DF2": -0.1, "r²SCAN+rVV10": 0.4, "optB88-vdW": -0.1, "BEEF-vdW": -0.1}, "work_function_of_the_clean_slab_eV": {"rev-vdW-DF2": 5.23, "r²SCAN+rVV10": 5.12, "optB88-vdW": 5.24, "BEEF-vdW": 5.14}, "tilt_of_each_tail_degrees": [29, 28], "thickness_Å": 15.5, "gauche_bonds_within_the_cell's_tails": 0, "each_molecule's_bonds_to_the_face_Å": ["O–Co 2.03, O–Co 2.09, O–Co 2.27", "O–Co 2.11, O–Co 2.13, O–Co 2.17"], "packings_relaxed_with_the_potential": 80, "DFT's_other_packings_above_it_eV_per_molecule": [0.0, 0.02]}, {"molecules_per_nm²": 3.17, "area_per_molecule_Å²": 31.5, "molecules_in_the_cell": 1, "k_points": "7×9, and 5×6 in r²SCAN+rVV10", "energy_of_the_equation_per_molecule_eV": {"rev-vdW-DF2": -1.98, "r²SCAN+rVV10": -2.36, "optB88-vdW": -2.56, "BEEF-vdW": -1.78}, "energy_per_area_in_rev-vdW-DF2_eV_per_nm²": -6.3, "change_of_work_function_eV": {"rev-vdW-DF2": -0.55, "r²SCAN+rVV10": -0.59, "optB88-vdW": -0.5, "BEEF-vdW": -0.35}, "change_of_moment_per_molecule_μB": {"rev-vdW-DF2": 0.0, "r²SCAN+rVV10": 0.4, "optB88-vdW": -0.1, "BEEF-vdW": 0.0}, "work_function_of_the_clean_slab_eV": {"rev-vdW-DF2": 5.23, "r²SCAN+rVV10": 5.11, "optB88-vdW": 5.24, "BEEF-vdW": 5.14}, "tilt_of_each_tail_degrees": [40], "thickness_Å": 14.2, "gauche_bonds_within_the_cell's_tails": 0, "each_molecule's_bonds_to_the_face_Å": ["O–Co 2.05, O–Co 2.09, O–Co 2.19"], "packings_relaxed_with_the_potential": 80, "DFT's_other_packings_above_it_eV_per_molecule": [0.05, 0.08]}, {"molecules_per_nm²": 2.72, "area_per_molecule_Å²": 36.8, "molecules_in_the_cell": 1, "k_points": "7×7, and 5×5 in r²SCAN+rVV10", "energy_of_the_equation_per_molecule_eV": {"rev-vdW-DF2": -2.02, "r²SCAN+rVV10": -2.3, "optB88-vdW": -2.55, "BEEF-vdW": -1.86}, "energy_per_area_in_rev-vdW-DF2_eV_per_nm²": -5.5, "change_of_work_function_eV": {"rev-vdW-DF2": -0.85, "r²SCAN+rVV10": -0.94, "optB88-vdW": -0.81, "BEEF-vdW": -0.67}, "change_of_moment_per_molecule_μB": {"rev-vdW-DF2": 0.0, "r²SCAN+rVV10": 0.7, "optB88-vdW": -0.1, "BEEF-vdW": 0.1}, "work_function_of_the_clean_slab_eV": {"rev-vdW-DF2": 5.23, "r²SCAN+rVV10": 5.11, "optB88-vdW": 5.23, "BEEF-vdW": 5.14}, "tilt_of_each_tail_degrees": [47], "thickness_Å": 13.1, "gauche_bonds_within_the_cell's_tails": 0, "each_molecule's_bonds_to_the_face_Å": ["O–Co 2.06, O–Co 2.10, O–Co 2.18"], "packings_relaxed_with_the_potential": 77, "DFT's_other_packings_above_it_eV_per_molecule": [0.05, 0.06]}], "between_the_densities": {"molecules_per_nm²_with_the_lowest_energy_per_molecule": {"rev-vdW-DF2": 2.72, "r²SCAN+rVV10": 3.81, "optB88-vdW": 3.81, "BEEF-vdW": 2.72}, "one_density_is_within_0.05_eV_of_the_lowest_in_every_method": false, "energy_of_each_added_molecule_eV": {"from 2.72 to 3.17 per nm²": {"rev-vdW-DF2": -1.8, "r²SCAN+rVV10": -2.7, "optB88-vdW": -2.6, "BEEF-vdW": -1.3}, "from 3.17 to 3.81 per nm²": {"rev-vdW-DF2": -2.1, "r²SCAN+rVV10": -2.9, "optB88-vdW": -3.1, "BEEF-vdW": -1.7}}, "note": "An added molecule's energy is a small difference between two layers, which magnifies their errors several times."}, "structure_of_one_layer": {"molecules_per_nm²": 3.17, "cell_Å": [[-1.232, 6.4, 0.0], [-4.927, 0.0, 0.0], [0.0, 0.0, 42.0]], "atoms_Å": ["Co -2.46 1.42 1.00 held", "Co -1.23 0.71 3.00 held", "Co -2.46 1.43 5.02", "Co -1.24 0.71 6.93", "Co -3.69 3.56 1.00 held", "Co -2.46 2.84 3.00 held", "Co -3.70 3.54 5.04", "Co -2.49 2.84 7.01", "Co -4.93 5.69 1.00 held", "Co -3.69 4.98 3.00 held", "Co -4.93 5.68 5.03", "Co -3.69 4.99 6.93", "Co -4.93 1.42 1.00 held", "Co -3.69 0.71 3.00 held", "Co -4.93 1.44 5.03", "Co -3.68 0.70 6.92", "Co -1.23 3.56 1.00 held", "Co -4.93 2.84 3.00 held", "Co -1.23 3.56 5.09", "Co -4.92 2.82 7.01", "Co -2.46 5.69 1.00 held", "Co -1.23 4.98 3.00 held", "Co -2.45 5.68 5.03", "Co -1.22 5.02 7.04", "O -5.02 2.70 9.10", "S -6.17 3.53 9.54", "O -6.03 4.97 9.23", "O -7.45 2.96 9.05", "C -6.26 3.35 11.30", "C -6.41 1.87 11.66", "C -6.95 1.76 13.07", "F -6.18 2.51 13.93", "F -8.24 2.27 13.12", "C -7.00 0.30 13.62", "F -7.89 -0.41 12.84", "F -5.76 -0.26 13.45", "C -7.40 0.18 15.13", "F -6.48 0.84 15.88", "F -8.62 0.78 15.28", "C -7.49 -1.29 15.69", "F -6.26 -1.86 15.54", "F -8.39 -1.99 14.95", "C -7.91 -1.37 17.20", "F -9.13 -0.77 17.32", "F -7.00 -0.69 17.95", "C -8.03 -2.83 17.77", "F -9.08 -3.44 17.15", "F -6.89 -3.52 17.48", "C -8.25 -2.88 19.32", "F -9.23 -2.00 19.67", "F -7.09 -2.52 19.94", "C -8.65 -4.29 19.87", "F -9.88 -4.65 19.43", "F -7.76 -5.23 19.49", "F -8.68 -4.22 21.22", "H -5.35 3.80 11.73", "H -7.13 3.95 11.61", "H -7.13 1.38 10.98", "H -5.45 1.35 11.58"]}, "run_times": ["rev-vdW-DF2 relaxation of a molecule in VASP, with the learned potential PET-MAD-S choosing the steps, 3 runs (36 atoms): 554 to 1,291 s each on 32 vCPUs (AMD EPYC).", "single points of a molecule in VASP, in rev-vdW-DF2, optB88-vdW, BEEF-vdW (36 atoms): 1,272 s on 32 vCPUs (AMD EPYC).", "single points of a molecule in VASP, in r²SCAN+rVV10 (36 atoms): 409 s on 32 vCPUs (Intel Xeon).", "rev-vdW-DF2 relaxation of a molecule in VASP, with the learned potential PET-MAD-S choosing the steps (2 atoms): 160 s on 8 vCPUs (AMD EPYC).", "single points of a molecule in VASP, in rev-vdW-DF2, optB88-vdW, BEEF-vdW (2 atoms): 206 s on 8 vCPUs (AMD EPYC).", "single points of a molecule in VASP, in r²SCAN+rVV10 (2 atoms): 183 s on 8 vCPUs (AMD EPYC).", "search over packings with the learned potential PET-MAD-S and D3 (110 atoms): 1,363 s on 32 vCPUs (AMD EPYC).", "rev-vdW-DF2 relaxation in VASP, with the learned potential PET-MAD-S choosing the steps, 9 runs (59 to 110 atoms): 5,962 to 17,978 s each on 32 vCPUs (AMD EPYC, Intel Xeon).", "rev-vdW-DF2 relaxation in VASP, with the learned potential PET-MAD-S choosing the steps, 6 runs (24 to 40 atoms): 2,374 to 10,462 s each on 16 vCPUs (AMD EPYC, Intel Xeon).", "single points in VASP, with no result as it passed its time limit: 39,604 s on 32 vCPUs (AMD EPYC).", "single points in VASP, in rev-vdW-DF2, optB88-vdW, BEEF-vdW, with spin (110 atoms): 13,981 s on 60 vCPUs (AMD EPYC).", "single points in VASP, with no result as it ran out of memory: 15,420 s on 32 vCPUs (AMD EPYC).", "single points in VASP, in r²SCAN+rVV10, with spin (110 atoms): 17,647 s on 60 vCPUs (Intel Xeon).", "single points in VASP, in rev-vdW-DF2, optB88-vdW, BEEF-vdW, with spin, 5 runs (24 to 63 atoms): 4,740 to 10,066 s each on 32 vCPUs (AMD EPYC, Intel Xeon).", "single points in VASP, in r²SCAN+rVV10, with spin, 5 runs (24 to 63 atoms): 8,006 to 14,942 s each on 32 vCPUs (AMD EPYC, Intel Xeon).", "search over packings with the learned potential PET-MAD-S and D3, 2 runs (59 to 63 atoms): 341 to 350 s each on 16 vCPUs (AMD EPYC, Intel Xeon)."]}